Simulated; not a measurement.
{"formula": "Y2IrAl4Ge2", "space_group": "I4/mmm", "property": "orbital make-up of the electronic states", "method": {"name": "r²SCAN, with Löwdin's projections of the states", "program": "our DFT code", "known_error": "In our tests on 61 crystals, our DFT code and VASP agreed within 0.05 eV on a centre and 1 point on a share nine times in ten, but another choice of orbitals often changes a share by 10 to 60% of itself, and typically moves a centre by 0.1 eV, or by 0.3 for an early metal's d and 0.7 for a metal's p."}, "notes": ["Our DFT code projects the states on free atoms' orbitals, made orthogonal by Löwdin's method, and our own script averages over energy, so counts and shares are approximate.", "A shell's centre is the mean energy of the middle 80% of its filled states, over all its element's atoms, and its marks are the means around their 10% and 90% points. Its count includes its share of the bonds, so a formally empty shell has one too.", "Energies are from the Fermi level, and states are counted down to −12 eV, or −17 for Y 4d, Al 3p, Ge 4s and Ge 4p. A shell may have gaps between its marks, so its centre is a mean and needn't be a level. Weight in a distant band can pull a mark far out, and the centre too.", "Densities of states are of both spins, and are converged to about 5%, except beside narrow peaks and in dips. Those at the Fermi level are averaged over about 0.1 eV, so beside a steep edge they take in its tail.", "The rest of the states lies in shells that aren't named, such as most elements' outer s, or in no orbital, as between the atoms. Most metals' empty p shells aren't projected on, so their neighbours' counts and shares take in part of that weight.", "The d shell of Y is wide enough to take in part of the neighbours' states, so its weight in the filled states and at the Fermi level can be too high.", "These states are calculated without spin–orbit coupling, which would split Ir 5d."], "values": {"filled_shells": {"Y 4d": {"electrons_per_atom": 2.2, "centre_eV": -2.63, "lower_mark_eV": -7.3, "upper_mark_eV": -0.4}, "Ir 5d": {"electrons_per_atom": 8.2, "centre_eV": -3.99, "lower_mark_eV": -5.8, "upper_mark_eV": -2.2}, "Al 3p": {"electrons_per_atom": 2.0, "centre_eV": -4.34, "lower_mark_eV": -9.2, "upper_mark_eV": -1.1}, "Ge 4s": {"electrons_per_atom": 1.3, "centre_eV": -8.88, "lower_mark_eV": -10.4, "upper_mark_eV": -5.2}, "Ge 4p": {"electrons_per_atom": 3.1, "centre_eV": -2.99, "lower_mark_eV": -5.9, "upper_mark_eV": -1.3}}, "states_at_the_fermi_level_per_eV_per_atom": 0.21, "mean_states_per_eV_per_atom_in_ranges_from_the_fermi_level": {"−1.5 to 0 eV": 0.29, "−0.3 to 0 eV": 0.2, "0 to 0.3 eV": 0.26, "0 to 1.5 eV": 0.31}, "shares_at_the_fermi_level_percent": {"Y 4d": 50, "Al 3p": 19, "Ge 4p": 15, "Ir 5d": 7, "Ge 4s": 1, "the rest": 9}, "states_at_the_fermi_level_per_eV_per_atom_of_its_element": {"Y 4d": 0.46, "Ir 5d": 0.12, "Al 3p": 0.089, "Ge 4s": 0.005, "Ge 4p": 0.14}}, "structure": {"cell": {"a": 4.205, "c": 19.559}, "sites": [["Y", "4e", 0, 0, 0.1845], ["Ir", "2a", 0, 0, 0], ["Al", "8g", 0, 0.5, 0.0683], ["Ge", "4e", 0, 0, 0.3362]], "relaxed_in": "r²SCAN", "starting_structure": "a guess, made by putting other elements into another crystal's structure, and relaxing or resizing it with learned potentials"}, "ground_state": {"method": "r²SCAN", "program": "our DFT code", "energy_above_hull_meV_per_atom": 0, "magnetic_order": "none"}, "notes_on_the_results": {"notes": ["Within 1.5 eV of the Fermi level the density of states, per eV and atom and averaged over about 0.1 eV, is highest (0.40) at −0.60 eV. Within 1.5 eV of the Fermi level it is lowest (0.18) at −0.10 eV."]}, "run_times": {"this_property": ["Our DFT code, r²SCAN single point with density of states (9 atoms, 9×9×9 k-mesh, 16×16×16 k-mesh for the density of states): 29 s on 16 vCPUs (AMD EPYC)."]}}